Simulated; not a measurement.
{"formula": "Ba2SnS5", "space_group": "P2_1/c", "property": "orbital make-up of the electronic states", "method": {"name": "r²SCAN+rVV10, with Löwdin's projections of the states", "program": "our DFT code", "known_error": "In our tests on 61 crystals, our DFT code and VASP agreed within 0.05 eV on a centre and 1 point on a share nine times in ten, but another choice of orbitals often changes a share by 10 to 60% of itself, and typically moves a centre by 0.1 eV, or by 0.3 for an early metal's d and 0.7 for a metal's p."}, "notes": ["Our DFT code projects the states on free atoms' orbitals, made orthogonal by Löwdin's method, and our own script averages over energy, so counts and shares are approximate.", "A shell's centre is the mean energy of the middle 80% of its filled states, over all its element's atoms, and its marks are the means around their 10% and 90% points. Its count includes its share of the bonds, so a formally empty shell has one too.", "Energies are from the valence-band top, and states are counted down to −17 eV. A shell may have gaps between its marks, so its centre is a mean and needn't be a level. Weight in a distant band can pull a mark far out, and the centre too.", "The shares of the highest filled and the lowest empty state are means over any states that are degenerate with them. Those within 0.3 eV can differ, since a flatter band nearby can outweigh that state.", "The rest of the states lies in shells that aren't named, such as most elements' outer s, or in no orbital, as between the atoms. Most metals' empty p shells aren't projected on, so their neighbours' counts and shares take in part of that weight.", "The empty d shell of Ba is projected on for the shares, and not for the counts.", "The d shell of Ba is wide enough to take in part of the neighbours' states, so its weight in the filled states can be too high.", "These states are calculated without spin–orbit coupling, which would split Ba 5p and Sn 5p.", "The remaining notes are on the crystal's structure and ground state.", "The gap in r²SCAN+rVV10 is typically 20 to 30% too narrow, by our tests."], "values": {"filled_shells": {"Ba 5p": {"electrons_per_atom": 6.0, "centre_eV": -11.96, "lower_mark_eV": -12.7, "upper_mark_eV": -11.1}, "Sn 5s": {"electrons_per_atom": 1.2, "centre_eV": -8.22, "lower_mark_eV": -13.4, "upper_mark_eV": -5.4}, "Sn 5p": {"electrons_per_atom": 2.0, "centre_eV": null, "lower_mark_eV": null, "upper_mark_eV": -2.1}, "S 3p": {"electrons_per_atom": 4.9, "centre_eV": -1.98, "lower_mark_eV": -5.0, "upper_mark_eV": -0.4}}, "shares_within_0.3_eV_of_the_valence_band_top_percent": {"S 3p": 89, "Ba 5d": 7, "Sn 5p": 1, "the rest": 3}, "shares_within_0.3_eV_of_the_conduction_band_bottom_percent": {"S 3p": 46, "Sn 5s": 24, "Ba 5d": 12, "Sn 5p": 2, "the rest": 16}, "shares_of_the_highest_filled_state_percent": {"S 3p": 91, "Ba 5d": 6, "the rest": 2}, "shares_of_the_lowest_empty_state_percent": {"S 3p": 48, "Sn 5s": 24, "Ba 5d": 10, "Sn 5p": 1, "the rest": 17}}, "structure": {"cell": {"a": 9.061, "b": 8.455, "c": 12.246, "beta": 113.5}, "sites": [["Ba", "4e", 0.0344, 0.1331, 0.348], ["Ba", "4e", 0.4155, 0.136, 0.1744], ["Sn", "4e", 0.3398, 0.7082, 0.985], ["S", "4e", 0.0506, 0.2502, 0.1018], ["S", "4e", 0.133, 0.5802, 0.4405], ["S", "4e", 0.2694, 0.627, 0.784], ["S", "4e", 0.2838, 0.5107, 0.101], ["S", "4e", 0.4038, 0.1765, 0.9047]], "relaxed_in": "r²SCAN+rVV10", "starting_structure": "a guess, made by putting other elements into another crystal's structure, and relaxing or resizing it with learned potentials"}, "ground_state": {"method": "r²SCAN+rVV10", "program": "our DFT code", "energy_above_hull_meV_per_atom": 0, "magnetic_order": "none"}, "notes_on_the_results": {"notes": ["Part of Sn 5p lies far down, among the s bands, which pull its lower mark down to −12.7 eV, and can pull its centre too, which comes out at −5.68 eV, so neither is given as a value.", "The highest energy at which Ba 5p holds most of the states is −11.53 eV, with no empty range between that and the next filled states."]}, "run_times": {"this_property": ["Our DFT code, r²SCAN+rVV10 single point with density of states, 2 runs (32 atoms, 3×3×3 k-mesh, 245-point k-mesh for the density of states): 91 s to 2.1 min each on 16 vCPUs (AMD EPYC).", "Of these, the runs added for the analysis of the shells (methods run: r²SCAN+rVV10) used 24 vCPU-minutes.", "Of these, the runs added for the analysis of the band edges (methods run: r²SCAN+rVV10) used 34 vCPU-minutes.", "A calculation may also rest on runs that weren't added for it."]}}